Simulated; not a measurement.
{"material": "I4₁md NbP(001) on I-4 BPO₄(100)", "family": "metals on semiconductors and insulators", "design": {"substrate": "BPO4", "film": "NbP", "fit": 1}, "method": "One abrupt interface between two stoichiometric slabs in vacuum, at 0 K, with the film strained to the substrate. The bulk runs that line the slabs up are on that build too, but HSE06's edges are from an earlier one, and keep the places that they have there against the middle of r²SCAN+rVV10's gap. Indices are on the axes of each space group's standard setting. Each crystal was relaxed beforehand in r²SCAN+rVV10 in VASP. The learned potential PET-MAD ranked its faces and endings, and with D3 chose the arrangement, and but for magnetic metals and some other magnets set the film's thinning and inner displacements and each slab's far face, which DFT holds as they are. On earlier builds of our DFT code (PAW, 480 eV, dipole correction), r²SCAN+rVV10 first relaxed up to 6 Å on each side of the interface, and the same atoms of each slab alone, for up to three pairs of endings. The reported pair is the one that then had the highest work of separation less the cost of its two cuts, which is the potential's less what the bare slabs gain in DFT. The (001) of NbP is cut with its metal outermost. Wherever its bare slab's outer plane isn't yet wholly of P, the method starts that slab again with its outer bilayer slid and turned over, so that each Nb lies over an atom of P in the next bilayer, and each P over one of Nb. The film is then joined to the substrate again. PET-MAD, with D3, tries 48 placings of the two relaxed slabs as rigid bodies, and r²SCAN+rVV10 relaxes the best. That cell ends 0.35 J/m² below the first, so it's reported, and its positions from the learned potential are that placing's. In the reported joined cell, NbP's outer plane is wholly of P. The other bare slab is the search's own, and may not be its lowest. Band edges are those of the unstrained bulk crystals in HSE06, plus any spin–orbit shift, lined up by the atoms' potentials in each slab's middle, and followed to the interface along any field there.", "check_against_measurements": {"summary": "The barriers were compared with published measurements on 249 pairs, whatever face was measured and with a pair's two barriers related by its measured gap, and were 0.45 eV off for electrons and 0.53 for holes (root mean square), with the largest misses on wide gaps. Their differences between two substrates under one metal beat predicting none, though for electrons only narrowly without the gaps of over 5 eV, but those between two metals on one substrate didn't: they were 0.44 eV off against 0.38, though 70% of those measured at 0.2 eV or more had the right sign. The works were compared with those of 62 pairs, mostly from liquid drops on ceramics or glass and then raised by 28% (the median by which the solid metals' calculated surface energies exceed their liquids' measured surface tensions), and were 0.76 J/m² too high on average, most of all on nitrides, SiC and diamond, and their differences were worse than predicting none (1.04 against 0.54 J/m²). The dipole is unchecked. Where two metals' barriers were calculated to differ by 0.65 eV or more, the measured difference was typically a third of that, so a ranking of metals is the calculation's, and may not hold in real contacts. The 25 electron barriers that were calculated at 0.6 eV or less, with 1.5 eV or more for holes, were 0.5 eV too low on average. About a fifth of the library was added after this comparison: most of its magnets, ordered alloys and semimetals, every crystal of over 24 atoms, and those with Pr, Nd or a noble gas. Eleven electron barriers with those metals, seven of them Cr's, were then 0.77 eV off, or 0.43 without Cr on BN, which was 2.2 eV too low. Three more were stopped unfinished.", "properties": {"electron barrier": {"bar": "missed, with an error in a change of substrate of 0.63 eV, against a bar of 0.40 and 1.31 for predicting no change", "least_change_taken_as_resolved": "0.65 eV"}, "hole barrier": {"bar": "missed, with an error in a change of substrate of 0.80 eV, against a bar of 0.40 and 1.71 for predicting no change", "least_change_taken_as_resolved": "0.8 eV"}}, "failed": {"a barrier's change between two metals on one substrate": "an error of 0.44 eV, against a bar of 0.40 and 0.38 for predicting no change", "work of separation": "an error in a change of 1.04 J/m², against a bar of 0.45 and 0.54 for predicting no change"}}, "known_limit": "Against measurements of liquid metals on crystals with a gap, this method's works of separation did worse than predicting no change. They are those of ideal, clean faces, and can be many times the measured ones, above all on diamond, SiC and nitrides. Our DFT code often warns that a k-mesh, which is shifted off Γ, lacks the crystal's symmetry. For 107 bulk crystals with that warning, the HSE06 gaps were within 0.1 eV of VASP's. Its effect on the slabs is untested.", "warnings": ["Nothing tests how far the two crystals would react in time, or whether this interface could be grown. Other faces, endings or oxygen contents can give very different values."], "caution": "Some of these results are doubtful; see the notes after them.", "substrate": {"formula": "BPO4", "space_group": "I-4", "lattice_lengths_A": [4.308, 4.308, 6.648], "face": "(100)", "cells_in_the_ending": 1, "outer_planes_before_relaxing": "O, O at 0.5 Å, BP at 1.1 Å, O at 1.7 Å (the cut goes through a plane of O₂, and leaves it partly filled, with O)", "on_the_relaxed_bare_face": "each element's outermost atom lies at a depth of 0.0 Å for O, 1.0 Å for P and 1.5 Å for B", "hse06_gap_eV": 9.64, "r2scan_rvv10_gap_without_spin_orbit_coupling_eV": 8.28, "spin_orbit_coupling_included": false, "bare_ionisation_energy_eV": 11.64, "bare_electron_affinity_eV": 2.0}, "film": {"formula": "NbP", "space_group": "I4_1md", "lattice_lengths_A": [3.334, 3.334, 11.399], "face": "(001)", "cells_in_the_ending": 1, "outer_planes_before_relaxing": "Nb, P at 0.9 Å, Nb at 2.8 Å", "on_the_relaxed_bare_face": "each element's outermost atom lies at a depth of 0.0 Å for P and 0.9 Å for Nb", "note": "The lattice lengths are the unstrained crystal's, and the bare levels the strained film's.", "bare_work_function_eV": 4.59}, "fit": "8 cells of NbP(001) on 3 of BPO₄(100), in 85.9 Å² and 242 atoms; the film is strained by −0.3% and −3.1% in the plane and +1.7% along its normal", "values": {"electron_barrier_eV": 2.5, "hole_barrier_eV": 7.14, "work_of_separation_J_per_m2": 0.21, "shortest_distance_across_A": 3.01, "interface_dipole_eV": 0.09}, "standard_errors": {}, "definitions": {"electron_barrier_eV": "The substrate's conduction edge less the Fermi level.", "hole_barrier_eV": "The Fermi level less the substrate's valence edge.", "work_of_separation_J_per_m2": "The energy to part the interface into two relaxed slabs, with the film still strained.", "shortest_distance_across_A": "The shortest distance between an atom of the substrate and one of the film.", "interface_dipole_eV": "How far joining raises the film's levels against the substrate's, from where a common vacuum level puts them."}, "search": ["the learned potential PET-MAD, with D3's dispersion, relaxed 32 placings, and has a work of separation of 1.31 J/m² for the first joined cell, against its own bare slabs", "BPO₄ ends, before relaxing and in one cell of its face, in O, O at 0.5 Å, BP at 1.1 Å, O at 1.7 Å (the cut goes through a plane of O₂, and leaves it partly filled, with O)", "NbP ends, before relaxing and in one cell of its face, in Nb, P at 0.9 Å, Nb at 2.8 Å"], "other_endings": [], "bonding": "shortest distance across 3.01 Å (P–O, the film's atom first); contacts within 1.17 times their covalent radii and 0.7 Å of both atoms' shortest: none", "structure": {"cell_A": [[0.0, 6.648, 0.0], [-12.925, 0.0, 0.0], [0.0, 0.0, 48.0]], "symbols": "O O B P O O O O B P O O O O B P O O O O B P O O O O B P O O O O B P O O O O B P O O O O B P O O O O B P O O O O B P O O O O B P O O O O B P O O O O B P O O O O B P O O O O B P O O O O B P O O O O B P O O O O B P O O O O B P O O O O B P O O O O B P O O O O B P O O O O B P O O O O B P O O O O B P O O O O B P O O O O B P O O P Nb P Nb P Nb P Nb P Nb P Nb P Nb P Nb P Nb P Nb P Nb P Nb P Nb P Nb P Nb P Nb P Nb P Nb P Nb P Nb P Nb P Nb P Nb P Nb P Nb P Nb P Nb P Nb P Nb P Nb P Nb P Nb P Nb P Nb P Nb P Nb P Nb P Nb P Nb P Nb", "substrate_atoms": 162, "positions_from_the_learned_potential_A": [[-5.85, 2.58, 6.74], [-7.69, 0.88, 7.34], [-8.53, 0.28, 8.23], [-6.46, 1.77, 7.77], [-5.5, 0.65, 8.43], [-8.03, 5.86, 8.96], [-7.06, 2.47, 9.04], [-5.43, 4.14, 9.45], [-6.47, 3.3, 10.04], [-8.64, 4.97, 10.09], [-7.5, 4.14, 10.67], [-5.84, 2.51, 11.12], [-4.93, 5.83, 11.2], [-7.58, 0.82, 11.62], [-8.62, 0.0, 12.24], [-6.46, 1.67, 12.23], [-5.35, 0.82, 12.86], [-8.0, 5.83, 13.28], [-7.08, 2.51, 13.35], [-5.42, 4.14, 13.78], [-6.46, 3.32, 14.4], [-8.62, 4.99, 14.4], [-7.5, 4.14, 15.02], [-5.84, 2.51, 15.44], [-4.93, 5.83, 15.51], [-7.58, 0.82, 15.93], [-8.62, 0.0, 16.55], [-6.46, 1.66, 16.55], [-5.35, 0.82, 17.17], [-8.0, 5.83, 17.59], [-7.08, 2.51, 17.66], [-5.42, 4.14, 18.09], [-6.46, 3.32, 18.7], [-8.62, 4.99, 18.7], [-7.5, 4.14, 19.32], [-5.84, 2.51, 19.75], [-4.93, 5.83, 19.82], [-7.58, 0.82, 20.24], [-8.62, 0.0, 20.86], [-6.46, 1.67, 20.87], [-5.35, 0.82, 21.48], [-7.99, 5.83, 21.9], [-7.09, 2.51, 21.98], [-5.42, 4.14, 22.42], [-6.46, 3.3, 23.06], [-8.6, 4.97, 23.01], [-7.49, 4.15, 23.65], [-5.86, 2.47, 24.05], [-4.9, 5.85, 24.14], [-7.41, 0.63, 24.65], [-8.69, 0.27, 24.87], [-6.47, 1.76, 25.32], [-5.22, 0.89, 25.75], [-7.09, 2.56, 26.34], [-1.54, 2.58, 6.74], [-3.38, 0.88, 7.34], [-4.22, 0.28, 8.23], [-2.15, 1.77, 7.77], [-1.19, 0.65, 8.43], [-3.72, 5.86, 8.96], [-2.75, 2.47, 9.04], [-1.12, 4.14, 9.45], [-2.16, 3.3, 10.04], [-4.33, 4.97, 10.09], [-3.19, 4.14, 10.67], [-1.53, 2.51, 11.12], [-0.62, 5.83, 11.2], [-3.27, 0.82, 11.62], [-4.31, 0.0, 12.24], [-2.15, 1.67, 12.23], [-1.04, 0.82, 12.86], [-3.69, 5.83, 13.28], [-2.77, 2.51, 13.35], [-1.11, 4.14, 13.78], [-2.15, 3.32, 14.4], [-4.31, 4.99, 14.4], [-3.2, 4.14, 15.02], [-1.53, 2.51, 15.44], [-0.62, 5.83, 15.51], [-3.27, 0.82, 15.93], [-4.31, 0.0, 16.55], [-2.15, 1.66, 16.55], [-1.04, 0.82, 17.17], [-3.69, 5.83, 17.59], [-2.77, 2.51, 17.66], [-1.11, 4.14, 18.09], [-2.15, 3.32, 18.7], [-4.31, 4.99, 18.7], [-3.2, 4.14, 19.32], [-1.53, 2.51, 19.75], [-0.62, 5.83, 19.82], [-3.27, 0.82, 20.24], [-4.31, 0.0, 20.86], [-2.16, 1.67, 20.87], [-1.04, 0.82, 21.48], [-3.68, 5.83, 21.9], [-2.78, 2.51, 21.98], [-1.11, 4.14, 22.42], [-2.15, 3.3, 23.06], [-4.29, 4.97, 23.01], [-3.19, 4.14, 23.65], [-1.55, 2.46, 24.05], [-0.59, 5.85, 24.14], [-3.1, 0.63, 24.65], [-4.39, 0.27, 24.87], [-2.16, 1.76, 25.32], [-0.92, 0.89, 25.75], [-2.78, 2.56, 26.34], [-10.15, 2.58, 6.74], [-12.0, 0.88, 7.34], [-12.84, 0.28, 8.23], [-10.76, 1.77, 7.77], [-9.81, 0.65, 8.43], [-12.34, 5.86, 8.96], [-11.37, 2.47, 9.04], [-9.74, 4.14, 9.45], [-10.78, 3.3, 10.04], [-0.02, 4.97, 10.09], [-11.81, 4.14, 10.67], [-10.15, 2.51, 11.12], [-9.24, 5.83, 11.2], [-11.89, 0.82, 11.62], [-0.0, 0.0, 12.24], [-10.77, 1.67, 12.23], [-9.66, 0.82, 12.86], [-12.31, 5.83, 13.28], [-11.39, 2.51, 13.35], [-9.73, 4.14, 13.78], [-10.77, 3.32, 14.4], [-12.93, 4.99, 14.4], [-11.81, 4.14, 15.02], [-10.15, 2.51, 15.44], [-9.24, 5.83, 15.51], [-11.88, 0.82, 15.93], [0.0, 0.0, 16.55], [-10.77, 1.66, 16.55], [-9.66, 0.82, 17.17], [-12.31, 5.83, 17.59], [-11.39, 2.51, 17.66], [-9.73, 4.14, 18.09], [-10.77, 3.32, 18.7], [0.0, 4.99, 18.7], [-11.81, 4.14, 19.32], [-10.15, 2.51, 19.75], [-9.24, 5.83, 19.82], [-11.88, 0.82, 20.24], [-0.0, 0.0, 20.86], [-10.77, 1.67, 20.87], [-9.65, 0.82, 21.48], [-12.3, 5.83, 21.9], [-11.4, 2.51, 21.98], [-9.73, 4.14, 22.42], [-10.77, 3.3, 23.06], [-12.9, 4.97, 23.01], [-11.8, 4.14, 23.65], [-10.17, 2.47, 24.05], [-9.21, 5.85, 24.14], [-11.72, 0.63, 24.65], [-0.08, 0.27, 24.87], [-10.77, 1.76, 25.32], [-9.53, 0.89, 25.75], [-11.4, 2.56, 26.34], [-3.03, 2.18, 41.26], [-4.65, 0.52, 40.34], [-3.03, 3.84, 38.39], [-4.65, 2.17, 37.39], [-1.41, 3.83, 35.5], [-3.02, 2.17, 34.52], [-1.41, 2.17, 32.61], [-3.02, 0.51, 31.68], [-9.49, 0.51, 28.94], [-1.41, 2.17, 29.85], [-6.26, 2.18, 41.26], [-7.88, 0.52, 40.34], [-6.26, 3.84, 38.39], [-7.88, 2.17, 37.39], [-4.64, 3.83, 35.5], [-6.26, 2.17, 34.52], [-4.64, 2.17, 32.61], [-6.26, 0.51, 31.68], [-12.72, 0.51, 28.94], [-4.64, 2.17, 29.85], [-9.49, 2.18, 41.26], [-11.11, 0.52, 40.34], [-9.49, 3.84, 38.39], [-11.11, 2.17, 37.39], [-7.87, 3.83, 35.5], [-9.49, 2.17, 34.52], [-7.87, 2.17, 32.61], [-9.49, 0.51, 31.68], [-3.02, 0.51, 28.94], [-11.1, 5.5, 29.85], [-12.72, 2.18, 41.26], [-1.42, 0.52, 40.34], [-12.72, 3.84, 38.39], [-1.41, 2.17, 37.39], [-11.1, 3.83, 35.5], [-12.72, 2.17, 34.52], [-11.1, 2.17, 32.61], [-12.72, 0.51, 31.68], [-6.26, 0.51, 28.94], [-11.1, 2.17, 29.85], [-3.03, 5.5, 41.26], [-4.65, 3.84, 40.34], [-3.03, 0.51, 38.39], [-4.65, 5.5, 37.39], [-1.41, 0.51, 35.5], [-3.02, 5.5, 34.52], [-1.41, 5.5, 32.61], [-3.02, 3.84, 31.68], [-9.49, 3.84, 28.94], [-7.87, 5.5, 29.85], [-6.26, 5.5, 41.26], [-7.88, 3.84, 40.34], [-6.26, 0.51, 38.39], [-7.88, 5.5, 37.39], [-4.64, 0.51, 35.5], [-6.26, 5.5, 34.52], [-4.64, 5.5, 32.61], [-6.26, 3.84, 31.68], [-3.02, 3.84, 28.94], [-7.87, 2.17, 29.85], [-9.49, 5.5, 41.26], [-11.11, 3.84, 40.34], [-9.49, 0.51, 38.39], [-11.11, 5.5, 37.39], [-7.87, 0.51, 35.5], [-9.49, 5.5, 34.52], [-7.87, 5.5, 32.61], [-9.49, 3.84, 31.68], [-6.26, 3.84, 28.94], [-1.41, 5.5, 29.85], [-12.72, 5.5, 41.26], [-1.42, 3.84, 40.34], [-12.72, 0.51, 38.39], [-1.41, 5.5, 37.39], [-11.1, 0.51, 35.5], [-12.72, 5.5, 34.52], [-11.1, 5.5, 32.61], [-12.72, 3.84, 31.68], [-12.72, 3.84, 28.94], [-4.64, 5.5, 29.85]], "relaxed_positions_A": [[-5.85, 2.58, 6.74], [-7.69, 0.88, 7.34], [-8.53, 0.28, 8.23], [-6.46, 1.77, 7.77], [-5.5, 0.65, 8.43], [-8.03, 5.86, 8.96], [-7.06, 2.47, 9.04], [-5.43, 4.14, 9.45], [-6.47, 3.3, 10.04], [-8.64, 4.97, 10.09], [-7.5, 4.14, 10.67], [-5.84, 2.51, 11.12], [-4.93, 5.83, 11.2], [-7.58, 0.82, 11.62], [-8.62, 0.0, 12.24], [-6.46, 1.67, 12.23], [-5.35, 0.82, 12.86], [-8.0, 5.83, 13.28], [-7.08, 2.51, 13.35], [-5.42, 4.14, 13.78], [-6.46, 3.32, 14.4], [-8.62, 4.99, 14.4], [-7.5, 4.14, 15.02], [-5.84, 2.51, 15.44], [-4.93, 5.83, 15.51], [-7.58, 0.82, 15.93], [-8.62, 0.0, 16.55], [-6.46, 1.66, 16.55], [-5.35, 0.82, 17.17], [-8.0, 5.83, 17.59], [-7.08, 2.51, 17.66], [-5.42, 4.14, 18.09], [-6.46, 3.32, 18.7], [-8.62, 4.99, 18.7], [-7.5, 4.14, 19.32], [-5.84, 2.51, 19.75], [-4.93, 5.83, 19.82], [-7.58, 0.82, 20.24], [-8.62, 0.0, 20.86], [-6.46, 1.67, 20.87], [-5.35, 0.82, 21.49], [-7.99, 5.83, 21.9], [-7.09, 2.51, 21.97], [-5.42, 4.14, 22.42], [-6.46, 3.3, 23.05], [-8.59, 4.96, 23.01], [-7.49, 4.14, 23.65], [-5.86, 2.45, 24.03], [-4.89, 5.84, 24.15], [-7.39, 0.59, 24.63], [-8.68, 0.25, 24.86], [-6.46, 1.74, 25.29], [-5.21, 0.9, 25.74], [-7.13, 2.55, 26.29], [-1.54, 2.58, 6.74], [-3.38, 0.88, 7.34], [-4.22, 0.28, 8.23], [-2.15, 1.77, 7.77], [-1.19, 0.65, 8.43], [-3.72, 5.86, 8.96], [-2.75, 2.47, 9.04], [-1.12, 4.14, 9.45], [-2.16, 3.3, 10.04], [-4.33, 4.97, 10.09], [-3.19, 4.14, 10.67], [-1.53, 2.51, 11.12], [-0.62, 5.83, 11.2], [-3.27, 0.82, 11.62], [-4.31, 0.0, 12.24], [-2.15, 1.67, 12.23], [-1.04, 0.82, 12.86], [-3.69, 5.83, 13.28], [-2.77, 2.51, 13.35], [-1.11, 4.14, 13.78], [-2.15, 3.32, 14.4], [-4.31, 4.99, 14.4], [-3.2, 4.14, 15.02], [-1.53, 2.51, 15.44], [-0.62, 5.83, 15.51], [-3.27, 0.82, 15.93], [-4.31, 0.0, 16.55], [-2.15, 1.66, 16.55], [-1.04, 0.82, 17.17], [-3.69, 5.83, 17.59], [-2.77, 2.51, 17.66], [-1.11, 4.14, 18.09], [-2.15, 3.32, 18.7], [-4.31, 4.99, 18.7], [-3.2, 4.14, 19.32], [-1.53, 2.51, 19.75], [-0.62, 5.83, 19.82], [-3.27, 0.82, 20.24], [-4.31, 0.0, 20.86], [-2.16, 1.67, 20.86], [-1.04, 0.82, 21.48], [-3.69, 5.83, 21.9], [-2.78, 2.52, 21.97], [-1.11, 4.15, 22.42], [-2.15, 3.3, 23.04], [-4.28, 4.97, 23.02], [-3.18, 4.14, 23.65], [-1.54, 2.45, 24.01], [-0.59, 5.85, 24.15], [-3.09, 0.61, 24.64], [-4.37, 0.26, 24.88], [-2.15, 1.76, 25.28], [-0.91, 0.91, 25.74], [-2.79, 2.6, 26.27], [-10.15, 2.58, 6.74], [-12.0, 0.88, 7.34], [-12.84, 0.28, 8.23], [-10.76, 1.77, 7.77], [-9.81, 0.65, 8.43], [-12.34, 5.86, 8.96], [-11.37, 2.47, 9.04], [-9.74, 4.14, 9.45], [-10.78, 3.3, 10.04], [-0.02, 4.97, 10.09], [-11.81, 4.14, 10.67], [-10.15, 2.51, 11.12], [-9.24, 5.83, 11.2], [-11.89, 0.82, 11.62], [-0.0, 0.0, 12.24], [-10.77, 1.67, 12.23], [-9.66, 0.82, 12.86], [-12.31, 5.83, 13.28], [-11.39, 2.51, 13.35], [-9.73, 4.14, 13.78], [-10.77, 3.32, 14.4], [-12.93, 4.99, 14.4], [-11.81, 4.14, 15.02], [-10.15, 2.51, 15.44], [-9.24, 5.83, 15.51], [-11.88, 0.82, 15.93], [0.0, 0.0, 16.55], [-10.77, 1.66, 16.55], [-9.66, 0.82, 17.17], [-12.31, 5.83, 17.59], [-11.39, 2.51, 17.66], [-9.73, 4.14, 18.09], [-10.77, 3.32, 18.7], [0.0, 4.99, 18.7], [-11.81, 4.14, 19.32], [-10.15, 2.51, 19.75], [-9.24, 5.83, 19.82], [-11.88, 0.82, 20.24], [-0.0, 0.0, 20.86], [-10.77, 1.67, 20.87], [-9.65, 0.82, 21.48], [-12.3, 5.84, 21.9], [-11.4, 2.51, 21.98], [-9.73, 4.14, 22.42], [-10.77, 3.3, 23.05], [-12.9, 4.98, 23.01], [-11.8, 4.14, 23.65], [-10.17, 2.46, 24.05], [-9.21, 5.84, 24.14], [-11.71, 0.61, 24.67], [-0.07, 0.26, 24.88], [-10.76, 1.75, 25.31], [-9.51, 0.89, 25.73], [-11.37, 2.55, 26.35], [-3.03, 2.19, 41.27], [-4.65, 0.52, 40.34], [-3.03, 3.85, 38.39], [-4.64, 2.18, 37.4], [-1.41, 3.84, 35.51], [-3.02, 2.18, 34.53], [-1.41, 2.18, 32.62], [-3.02, 0.52, 31.69], [-9.48, 0.52, 28.96], [-1.41, 2.18, 29.86], [-6.26, 2.19, 41.27], [-7.88, 0.52, 40.34], [-6.26, 3.85, 38.39], [-7.88, 2.18, 37.4], [-4.64, 3.84, 35.51], [-6.26, 2.18, 34.53], [-4.64, 2.18, 32.62], [-6.26, 0.52, 31.69], [-12.72, 0.52, 28.95], [-4.64, 2.18, 29.87], [-9.49, 2.19, 41.27], [-11.11, 0.52, 40.34], [-9.49, 3.85, 38.39], [-11.11, 2.18, 37.4], [-7.87, 3.84, 35.51], [-9.49, 2.18, 34.53], [-7.87, 2.18, 32.62], [-9.49, 0.52, 31.68], [-3.03, 0.52, 28.94], [-11.11, 5.5, 29.85], [-12.72, 2.19, 41.27], [-1.42, 0.52, 40.34], [-12.72, 3.85, 38.39], [-1.41, 2.18, 37.4], [-11.1, 3.84, 35.51], [-12.72, 2.18, 34.53], [-11.1, 2.18, 32.61], [-12.71, 0.52, 31.68], [-6.25, 0.52, 28.96], [-11.1, 2.19, 29.83], [-3.03, 5.51, 41.27], [-4.65, 3.85, 40.34], [-3.03, 0.52, 38.39], [-4.64, 5.51, 37.4], [-1.41, 0.52, 35.51], [-3.02, 5.51, 34.53], [-1.41, 5.51, 32.62], [-3.02, 3.85, 31.7], [-9.48, 3.85, 28.94], [-7.87, 5.5, 29.86], [-6.26, 5.51, 41.27], [-7.88, 3.85, 40.34], [-6.26, 0.52, 38.39], [-7.88, 5.51, 37.4], [-4.64, 0.52, 35.51], [-6.26, 5.51, 34.53], [-4.64, 5.51, 32.62], [-6.26, 3.84, 31.69], [-3.03, 3.85, 28.99], [-7.87, 2.19, 29.85], [-9.49, 5.51, 41.27], [-11.11, 3.85, 40.34], [-9.49, 0.52, 38.39], [-11.11, 5.51, 37.4], [-7.87, 0.52, 35.51], [-9.49, 5.51, 34.53], [-7.87, 5.51, 32.62], [-9.49, 3.84, 31.68], [-6.24, 3.85, 28.97], [-1.41, 5.51, 29.86], [-12.72, 5.51, 41.27], [-1.42, 3.85, 40.34], [-12.72, 0.52, 38.39], [-1.41, 5.51, 37.4], [-11.1, 0.52, 35.51], [-12.72, 5.51, 34.53], [-11.1, 5.51, 32.61], [-12.72, 3.84, 31.68], [-12.73, 3.85, 28.95], [-4.64, 5.51, 29.87]], "largest_force_eV_per_A": 0.073}, "notes_on_the_results": {"warnings": ["BPO₄'s bare levels, and so the dipole, are those of its partly filled plane, and may be far from a real surface's. So may the line-up, where the crystals hardly bond.", "The joined cell has rearranged, moving an atom of Nb in NbP by 2.0 Å, and another search could end elsewhere.", "Alone, the slab of NbP has rearranged, moving an atom of Nb by 2.0 Å, much as in the joined cell. Its bare levels are that slab's, and the work is measured against it.", "The new slab is one more start, and not a search of the face's reconstructions, and the second joined cell is one more placing. A lower joined cell would have a higher work, and could have another line-up and dipole. The comparison with measurements had each search's own bare slabs and joined cell, so it doesn't test a work that is found this way."]}, "run_times": ["structure search with the learned potential PET-MAD and D3 (242 atoms): 936 s on 16 vCPUs (AMD EPYC).", "r²SCAN+rVV10 potentials and edges of a bulk crystal in our DFT code (6 atoms): 7 s on 16 vCPUs (AMD EPYC).", "HSE06 band edges of a bulk crystal in our DFT code (6 atoms): 7 s on 16 vCPUs (AMD EPYC).", "r²SCAN+rVV10 relaxation of a slab in our DFT code, 3 runs (80 to 242 atoms): 170 to 2,414 s each on 16 vCPUs (Intel Xeon).", "r²SCAN+rVV10 single point of a slab in our DFT code (242 atoms): 338 s on 60 vCPUs (AMD EPYC).", "r²SCAN+rVV10 single point of a slab in our DFT code, 2 runs (80 to 162 atoms): 196 to 380 s each on 16 vCPUs (Intel Xeon).", "r²SCAN+rVV10 single point of a slab in our DFT code, 2 runs (242 atoms): 269 to 494 s each on 60 vCPUs (AMD EPYC, Intel Xeon).", "r²SCAN+rVV10 single point of a slab in our DFT code, 3 runs (80 to 162 atoms): 94 to 152 s each on 16 vCPUs (AMD EPYC).", "potentials and band edges of a bulk crystal in our DFT code, in r²SCAN+rVV10 (6 atoms): 13 s on 16 vCPUs (Intel Xeon).", "r²SCAN+rVV10 relaxation of a slab in our DFT code (80 atoms): 150 s on 16 vCPUs (AMD EPYC).", "search of a film's placings with the learned potential PET-MAD and D3 (242 atoms): 155 s on 16 vCPUs (AMD EPYC).", "r²SCAN+rVV10 relaxation of a slab in our DFT code (242 atoms): 156 s on 32 vCPUs (AMD EPYC).", "HSE06 band edges of BPO₄, at listed points and over the zone, in our DFT code (6 atoms): 12 s on 16 vCPUs (Intel Xeon)."]}